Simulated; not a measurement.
{"formula": "Fr2PCl5", "space_group": "I4mm", "property": "effective masses", "method": {"name": "r²SCAN+rVV10 without spin–orbit coupling or phonons, as the bare bands' conductivity masses, averaged over each edge's carriers at 300 K", "program": "The DFT code and BoltzTraP2 26.3.1"}, "notes": ["A carrier's mass is the harmonic mean over directions.", "The distance to the next band is the least at one k-point, among the states within 0.1 eV of the edge.", "Values are capped at 50 mₑ. A heavier mass is only rough, and the interpolation's noise can make it far too light.", "Coordinates of k are in the reciprocal axes of the conventional cell.", "The remaining notes are on the crystal's structure and ground state.", "Nearly all the compounds of Fr from which the hull is built are copies of like elements' compounds, so a missing competing phase is likelier than usual.", "The gap of a halide in r²SCAN+rVV10 is typically 25 to 35% too narrow, by our tests."], "caution": "Some of these results are doubtful; see the notes after them.", "structure": {"cell": {"a": 7.63, "c": 9.434}, "sites": [["Fr", "4b", 0, 0.5, 0], ["P", "2a", 0, 0, 0.2426], ["Cl", "2a", 0, 0, 0.0208], ["Cl", "8c", 0.225, 0.225, 0.2497]], "relaxed_in": "r²SCAN+rVV10", "starting_structure": "a guess, made by putting other elements into another crystal's structure, with its cell estimated from like compounds, by learned potentials and a fit to DFT's volumes"}, "values": {"electron_mass_mₑ": 1.0, "electron_masses_by_direction_mₑ": {"in the ab plane": 0.98, "along c": 1.1}, "electron_density_of_states_mass_mₑ": 2.6, "effective_density_of_conduction_states_at_300_K_per_cm3": 1.1e+20, "conduction_bottom_at": "zone-boundary point k = (0.5, 0, 0.5)", "distance_to_the_next_conduction_band_eV": 0.39, "hole_mass_mₑ": 3.0, "hole_masses_by_direction_mₑ": {"in the ab plane": 2.0, "along c": "over 50"}, "hole_density_of_states_mass_mₑ": 6.4, "effective_density_of_valence_states_at_300_K_per_cm3": 4.1e+20, "valence_top_at": "zone-boundary point k = (0.5, 0.5, 0.5)", "distance_to_the_next_valence_band_eV": 1.13}, "ground_state": {"method": "r²SCAN+rVV10", "program": "dft", "energy_above_hull_meV_per_atom": 34, "magnetic_order": "none"}, "notes_on_the_results": {"notes": ["Holes, whose edge lies at the zone-boundary point k = (0.5, 0.5, 0.5): 2.01 mₑ in the ab plane and 410 along c, with a harmonic mean of 3.01. Their density-of-states mass, with all bands and valleys, is 6.42 mₑ. At the edge's own wavevector, the next band lies 1.35 eV lower. Among the states within 0.1 eV of the edge, that vertical distance falls to about 1.13 eV."], "on_the_method": {"known_error": "We have no test on bands as narrow as its holes', whose masses depend strongly on the functional, and whose real carriers often hop as small polarons, while in our tests the electrons' masses of 12 semiconductors were 8% off HSE06's."}}, "run_times": {"this_property": ["r²SCAN+rVV10 single point with band energies (8 atoms, 45 k-points, bands at 27 k-points): 45 s on 4 vCPUs (Intel Xeon).", "r²SCAN+rVV10 single point with band energies, 4 runs (8 atoms, 45 k-points): from 21 s to 69 s (both of those: bands at 320 k-points) on 16 vCPUs, summing to 2.6 min.", "BoltzTraP2, band interpolation and Boltzmann transport (8 atoms, 3 bands, 407 irreducible k-points): 5 s on 4 vCPUs (AMD EPYC).", "Together these used 44 vCPU-minutes."]}}